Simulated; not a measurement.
{"formula": "Ba3In2TeO9", "space_group": "Immm", "property": "Bader charges", "method": {"name": "r²SCAN, with Bader's analysis of the density", "program": "our DFT code", "known_error": "In our tests on over 100 crystals, our DFT code's and VASP's mean charges of an element differed by 0.01 e in the median, and by about 0.3 e at most, in perchlorates, where our DFT code's match a calculation with all the electrons."}, "notes": ["A Bader charge is not an oxidation state: in a salt it's usually smaller, and in an alloy it also counts how the atoms share the space.", "Our own script averages the atoms' charges, and gives any maximum of the density on a bond between two like atoms of a non-metal or metalloid to those atoms.", "The values leave out spin–orbit coupling.", "The remaining notes are on the crystal's structure and ground state.", "The gap of an oxide of Zn, Cd, In or tetravalent Sn in r²SCAN is often half the real one."], "structure": {"cell": {"a": 5.899, "b": 8.343, "c": 17.714}, "sites": [["Ba", "4g", 0, 0.2367, 0], ["Ba", "8l", 0, 0.2575, 0.3388], ["In", "2b", 0, 0.5, 0.5], ["In", "2c", 0.5, 0.5, 0], ["In", "4i", 0, 0, 0.1688], ["Te", "4j", 0.5, 0, 0.3321], ["O", "4h", 0, 0.2411, 0.5], ["O", "8l", 0, 0.2684, 0.1704], ["O", "8m", 0.2494, 0, 0.0868], ["O", "8m", 0.2647, 0, 0.2551], ["O", "8m", 0.2694, 0, 0.4091]], "relaxed_in": "r²SCAN", "starting_structure": "a guess, made by putting other elements into another crystal's structure, and relaxing or resizing it with learned potentials"}, "values": {"mean_charges_e": {"Ba": 1.59, "In": 1.99, "Te": 3.41, "O": -1.35}, "mean_basin_volumes_Å3": {"Ba": 22.3, "In": 11.1, "Te": 8.4, "O": 13.4}}, "ground_state": {"method": "r²SCAN", "program": "our DFT code", "energy_above_hull_meV_per_atom": 0, "magnetic_order": "none"}, "run_times": {"this_property": ["Our DFT code, r²SCAN single point with Bader charges (30 atoms, 120 k-points): 21 s on 16 vCPUs (AMD EPYC)."]}}